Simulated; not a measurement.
{"material": "amorphous As₁₆Sb₁₃S₅₉.₆Te₁₁.₄", "family": "chalcogenide glasses", "design": {"Ge": 0, "As": 16, "Sb": 13, "Si": 0, "Ga": 0, "chalcogens": {"S": 84, "Te": 16}}, "nominal_atomic_percent": {"As": 16, "Sb": 13, "S": 59.64, "Te": 11.36}, "method": "One small cell of this glass. Two learned potentials were used, both NEPs fitted to r²SCAN-D3. The second is the first, fitted further with 1,739 structures of Sb with S, Se or Te. The second quenched this cell from the melt, at the density of its own larger glasses. The first's quench, which is also among the runs, only gave the glass's own record its density. r²SCAN-D3 in the DFT code relaxed the atoms without spin, with the volume held, and HSE06 was run on the result. A gap lies between a cell's highest filled and lowest empty levels at Γ. The gap without tail states leaves about four orbitals per hundred atoms out of each band. The formation energy is from the elements' crystals, with no correction. The quench is many orders of magnitude faster than any real melt's, and the glass has no hydrogen or pores, so a deposited film may be denser or lighter. This composition may crystallise or unmix when it is really melted. The potentials' structures are approximate, which can leave the gaps a little too narrow, and the second's haven't been compared with measurements. No glass with Sb and without Ge was compared with measurements.", "check_against_measurements": "None of these values has been checked against measurements.", "atoms_in_the_cell": {"As": 13, "S": 48, "Sb": 11, "Te": 9}, "shows_crystalline_order": false, "formation_energy_ev_per_atom": -0.074, "r2scan_gap_ev": null, "r2scan_gap_without_tail_states_ev": 1.663, "hse06_gap_ev": null, "hse06_gap_without_tail_states_ev": 2.136, "relaxation": {"converged": true, "largest_force_left_ev_per_angstrom": 0.032}, "structure_from_the_learned_potential": {"cubic_cell_side_angstrom": 13.006, "positions_angstrom": {"As": [[6.126, 2.557, 6.556], [6.802, 9.923, 2.43], [10.341, 9.49, 1.428], [3.181, 5.806, 2.292], [3.347, 3.737, 12.138], [5.986, 2.824, 2.388], [6.983, 0.666, 12.577], [12.971, 0.028, 7.94], [0.179, 3.569, 1.02], [9.321, 9.985, 6.465], [3.571, 0.277, 11.912], [9.623, 4.687, 11.761], [4.596, 10.502, 10.186]], "S": [[2.42, 3.747, 3.207], [7.798, 3.485, 3.631], [8.002, 8.411, 7.408], [8.828, 0.855, 11.285], [3.177, 1.915, 0.462], [6.365, 11.306, 9.032], [12.115, 5.353, 1.865], [4.825, 10.276, 3.5], [3.849, 2.893, 4.445], [9.442, 2.282, 7.022], [6.868, 4.787, 6.639], [1.138, 11.76, 12.593], [2.395, 6.012, 8.331], [7.75, 1.586, 7.908], [1.855, 2.232, 9.722], [11.511, 2.775, 12.714], [12.505, 9.021, 0.792], [1.364, 11.496, 9.143], [11.533, 7.468, 8.669], [7.678, 8.341, 3.825], [4.574, 2.528, 8.164], [1.467, 0.718, 6.469], [4.545, 5.093, 0.609], [10.041, 4.321, 9.628], [4.746, 12.77, 6.074], [12.269, 4.552, 6.79], [1.637, 10.216, 4.88], [10.644, 8.018, 10.404], [1.325, 4.736, 12.395], [4.528, 11.817, 0.353], [9.853, 11.047, 8.404], [9.269, 0.406, 1.852], [7.667, 6.034, 11.405], [4.245, 8.696, 8.893], [3.309, 12.084, 9.049], [5.52, 1.141, 10.975], [6.18, 0.674, 2.985], [5.976, 8.472, 0.922], [6.054, 5.648, 8.286], [7.103, 2.873, 0.336], [9.513, 7.499, 0.811], [1.771, 8.553, 3.715], [7.791, 11.448, 5.534], [12.906, 1.68, 9.475], [1.436, 8.256, 11.077], [9.471, 10.589, 12.657], [4.787, 6.285, 3.75], [3.072, 6.165, 6.447]], "Sb": [[2.278, 2.936, 7.337], [9.548, 2.856, 1.867], [12.721, 9.971, 11.427], [10.524, 12.887, 12.791], [5.545, 10.457, 5.918], [12.356, 5.148, 9.23], [1.782, 8.499, 8.65], [11.488, 6.527, 12.68], [3.919, 0.315, 3.852], [8.166, 9.636, 9.573], [6.804, 6.538, 2.297]], "Te": [[12.362, 11.107, 4.445], [10.101, 5.266, 5.947], [2.587, 10.468, 1.011], [9.986, 0.661, 5.309], [0.184, 0.143, 2.712], [11.875, 2.309, 3.954], [10.982, 7.555, 4.616], [0.711, 6.836, 5.113], [6.478, 4.272, 10.268]]}}, "structure_relaxed_by_dft": {"cubic_cell_side_angstrom": 13.006, "positions_angstrom": {"As": [[6.209, 2.732, 6.468], [6.665, 9.984, 2.358], [10.338, 9.47, 1.254], [3.053, 5.675, 2.448], [3.358, 3.661, 12.385], [6.153, 2.65, 2.568], [7.12, 0.586, 12.665], [12.999, 0.17, 7.755], [0.076, 3.259, 0.881], [9.736, 9.989, 6.771], [3.579, 0.403, 11.999], [9.32, 4.62, 11.672], [4.39, 10.389, 9.727]], "S": [[2.335, 3.692, 3.46], [8.006, 3.446, 3.653], [8.346, 8.355, 7.447], [8.793, 0.774, 11.161], [3.282, 1.891, 0.78], [6.275, 11.259, 8.791], [11.892, 5.017, 1.747], [4.684, 10.326, 3.453], [3.76, 2.833, 4.654], [9.508, 1.815, 7.058], [7.119, 4.854, 6.767], [0.983, 11.979, 12.612], [2.223, 6.137, 8.632], [7.672, 1.504, 7.816], [1.932, 2.372, 9.561], [11.555, 2.538, 12.425], [12.502, 9.075, 0.657], [1.198, 11.615, 9.043], [11.621, 7.483, 8.657], [7.528, 8.387, 3.742], [4.702, 2.647, 8.107], [1.558, 0.788, 6.368], [4.442, 5.151, 0.692], [9.783, 4.411, 9.448], [4.797, 12.654, 6.122], [12.208, 4.517, 6.753], [1.573, 10.363, 5.319], [10.68, 8.059, 10.378], [1.305, 4.622, 12.561], [4.421, 11.694, 0.233], [9.845, 11.072, 8.766], [9.415, 0.285, 1.714], [7.674, 6.213, 11.507], [3.939, 8.984, 8.05], [3.155, 12.266, 9.118], [5.565, 1.003, 11.065], [6.444, 0.455, 2.992], [5.869, 8.508, 0.831], [6.01, 5.851, 8.16], [7.173, 2.773, 0.458], [9.571, 7.377, 0.825], [1.933, 8.67, 4.226], [8.228, 11.303, 5.63], [12.986, 1.892, 9.284], [1.579, 8.648, 10.949], [9.399, 10.538, 12.507], [4.711, 6.312, 3.787], [3.056, 6.166, 6.744]], "Sb": [[2.485, 3.048, 7.048], [9.667, 2.804, 1.832], [12.711, 10.159, 11.412], [10.609, 12.934, 12.612], [5.847, 10.487, 6.408], [12.12, 5.009, 9.193], [1.448, 8.503, 8.476], [11.369, 6.244, 12.622], [4.189, 12.802, 3.752], [8.456, 9.285, 9.775], [6.653, 6.633, 2.223]], "Te": [[12.367, 11.179, 4.619], [10.224, 5.594, 5.822], [2.334, 10.78, 1.151], [9.704, 0.429, 4.99], [0.122, 0.184, 2.87], [11.724, 2.296, 4.08], [11.202, 7.644, 4.368], [0.935, 6.801, 5.402], [6.139, 4.786, 10.303]]}}, "notes_on_the_results": {"why_null": "Values of r2scan_gap_ev and hse06_gap_ev that aren't known to be sound are left out."}, "run_times": ["the first learned potential's quench at 0.5 K/ps in LAMMPS, 4 melts to a run, 4 runs (399 to 401 atoms): 5,185 to 7,538 s each on 4 vCPUs (AMD EPYC, Intel Xeon).", "the second learned potential's quench at 0.5 K/ps in LAMMPS, 16 melts to a run: 8,903 s on 16 vCPUs (AMD EPYC).", "the second learned potential's quench of small cells in LAMMPS, 6 cells to a run: 144 s on 8 vCPUs (AMD EPYC).", "r²SCAN-D3 relaxation of the atoms in the DFT code, 6 cells to a run: 210 s on 16 vCPUs (AMD EPYC).", "HSE06 single point, 6 cells to a run: 264 s on 16 vCPUs (Intel Xeon).", "r²SCAN-D3 single point, 6 cells to a run: 74 s on 16 vCPUs (Intel Xeon)."]}